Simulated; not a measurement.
{"formula": "Y3HfSb5", "space_group": "P6_3/mcm", "property": "orbital make-up of the electronic states", "method": {"name": "r²SCAN+rVV10, with Löwdin's projections of the states", "program": "our DFT code", "known_error": "In our tests on 61 crystals, our DFT code and VASP agreed within 0.05 eV on a centre and 1 point on a share nine times in ten, but another choice of orbitals often changes a share by 10 to 60% of itself, and typically moves a centre by 0.1 eV, or by 0.3 for an early metal's d and 0.7 for a metal's p."}, "notes": ["Our DFT code projects the states on free atoms' orbitals, made orthogonal by Löwdin's method, and our own script averages over energy, so counts and shares are approximate.", "A shell's centre is the mean energy of the middle 80% of its filled states, over all its element's atoms, and its marks are the means around their 10% and 90% points. Its count includes its share of the bonds, so a formally empty shell has one too.", "Energies are from the Fermi level, and states are counted down to −17 eV. A shell may have gaps between its marks, so its centre is a mean and needn't be a level. Weight in a distant band can pull a mark far out, and the centre too.", "Densities of states are of both spins, and are converged to about 5%, except beside narrow peaks and in dips. Those at the Fermi level are averaged over about 0.1 eV, so beside a steep edge they take in its tail.", "The rest of the states lies in shells that aren't named, such as most elements' outer s, or in no orbital, as between the atoms. Most metals' empty p shells aren't projected on, so their neighbours' counts and shares take in part of that weight.", "The d shell of Y is wide enough to take in part of the neighbours' states, so its weight in the filled states and at the Fermi level can be too high.", "These states are calculated without spin–orbit coupling, which would split Hf 5d and Sb 5p."], "values": {"filled_shells": {"Y 4d": {"electrons_per_atom": 2.1, "centre_eV": null, "lower_mark_eV": null, "upper_mark_eV": -0.8}, "Hf 5d": {"electrons_per_atom": 3.2, "centre_eV": -2.58, "lower_mark_eV": null, "upper_mark_eV": -0.7}, "Sb 5s": {"electrons_per_atom": 1.6, "centre_eV": -9.52, "lower_mark_eV": -10.9, "upper_mark_eV": -5.7}, "Sb 5p": {"electrons_per_atom": 3.6, "centre_eV": -2.83, "lower_mark_eV": -5.2, "upper_mark_eV": -0.8}}, "states_at_the_fermi_level_per_eV_per_atom": 0.38, "mean_states_per_eV_per_atom_in_ranges_from_the_fermi_level": {"−1.5 to 0 eV": 0.54, "−0.3 to 0 eV": 0.28, "0 to 0.3 eV": 0.41, "0 to 1.5 eV": 0.47}, "shares_at_the_fermi_level_percent": {"Sb 5p": 55, "Y 4d": 26, "Hf 5d": 13, "Sb 5s": 2, "the rest": 4}, "states_at_the_fermi_level_per_eV_per_atom_of_its_element": {"Y 4d": 0.29, "Hf 5d": 0.45, "Sb 5s": 0.011, "Sb 5p": 0.38}}, "structure": {"cell": {"a": 9.292, "c": 6.188}, "sites": [["Y", "6g", 0.3819, 0, 0.25], ["Hf", "2b", 0, 0, 0], ["Sb", "4d", "1/3", "2/3", 0], ["Sb", "6g", 0.7337, 0, 0.25]], "relaxed_in": "r²SCAN+rVV10", "starting_structure": "a guess, made by putting other elements into another crystal's structure, and relaxing or resizing it with learned potentials"}, "ground_state": {"method": "r²SCAN+rVV10", "program": "our DFT code", "energy_above_hull_meV_per_atom": 86, "magnetic_order": "none"}, "notes_on_the_results": {"notes": ["Part of Y 4d lies far down, among the s bands, which pull its lower mark down to −8.5 eV, and can pull its centre too, which comes out at −2.90 eV, so neither is given as a value.", "Part of Hf 5d lies far down, among the s bands, which pull its lower mark down to −7.2 eV, so that isn't given as a value.", "Within 1.5 eV of the Fermi level the density of states, per eV and atom and averaged over about 0.1 eV, is highest (0.93) at +1.00 eV. Within 1.5 eV of the Fermi level it is lowest (0.045) at +0.50 eV."]}, "run_times": {"this_property": ["Our DFT code, r²SCAN+rVV10 single point with density of states (18 atoms, 150 k-points, 704-point k-mesh for the density of states): 45 s on 16 vCPUs (Intel Xeon)."]}}